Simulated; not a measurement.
{"series": "Pairs of Si on a site of Ga with a defect on a site of O in β-Ga2O3, at the charge 0", "what_changes": "the partner", "about": "These values are gathered from the members' own records, and the series may have further members that aren't given here. A pair of members is compared in the methods that have both. The methods disagree on it if two put it in opposite orders, each by more than any stated margin, and it's otherwise too close to tell if one is within that margin. Signs are counted likewise. A percentage is null where the mean size is within the margin. Agreement between methods doesn't show that they're right.", "quantities": [{"quantity": "the relaxation volume, in Å³", "methods_and_checks": ["Plane-wave PAW DFT, from supercells' stresses, with each method on its own lattice. Against measurements, and as a share of their mean size, HSE06 missed the volumes of 12 dopants in Si, Ge, GaAs and diamond by 20% on average, the pressure shifts of 16 levels in Si, Ge, GaAs and InP by 19%, and the traceless dipoles of 6 defects in Si and diamond by 26%, with every clear sign right. Most of those levels' shifts are largely the band's own. No other host was checked, and so no oxide or nitride."], "members": [{"member": "C on a site of O", "HSE06": -0.1, "DD-r²SCAN": 0.1, "r²SCAN": 0.0}, {"member": "N on a site of O", "HSE06": -3.3, "DD-r²SCAN": -3.0, "r²SCAN": -3.1}], "agreement": {"margin": 0.7, "all methods": {"on_each_member's_sign": {"agree": 1, "disagree": 0, "too_close_to_tell": 1}, "on_each_pair's_order": {"agree": 1, "disagree": 0}}, "DD-r²SCAN against HSE06": {"on_each_member's_sign": {"agree": 1, "disagree": 0, "too_close_to_tell": 1}, "on_each_pair's_order": {"agree": 1, "disagree": 0}, "mean_difference": 0.25, "mean_absolute_difference_as_percent_of_the_mean_size": 14.7, "mean_absolute_difference_in_changes_between_members_as_percent_of_their_mean_size": 3.1}, "r²SCAN against HSE06": {"on_each_member's_sign": {"agree": 1, "disagree": 0, "too_close_to_tell": 1}, "on_each_pair's_order": {"agree": 1, "disagree": 0}, "mean_difference": 0.15, "mean_absolute_difference_as_percent_of_the_mean_size": 8.8, "mean_absolute_difference_in_changes_between_members_as_percent_of_their_mean_size": 3.1}}}]}